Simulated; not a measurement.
{"formula": "Y5ZnBi2", "space_group": "Pnma", "property": "Bader charges", "method": {"name": "r²SCAN+rVV10, with Bader's analysis of the density", "program": "our DFT code", "known_error": "In our tests on over 100 crystals, our DFT code's and VASP's mean charges of an element differed by 0.01 e in the median, and by about 0.3 e at most, in perchlorates, where our DFT code's match a calculation with all the electrons."}, "notes": ["Sites are numbered by element in the order of the structure's list, and are given only where an element's atoms differ by 0.05 e or more.", "A Bader charge is not an oxidation state: in a salt it's usually smaller, and in an alloy it also counts how the atoms share the space.", "Our own script averages the atoms' charges, and gives any maximum of the density on a bond between two like atoms of a non-metal or metalloid to those atoms.", "Electrons between the atoms, as in an electride, count as an atom's unless the density has a maximum there.", "The values leave out spin–orbit coupling.", "The remaining notes are on the crystal's structure and ground state.", "r²SCAN+rVV10 can give a metal moments that are too large, or that the real one lacks, and can choose the wrong order."], "values": {"mean_charges_e": {"Y": 1.28, "Zn": -2.42, "Bi": -1.99}, "charges_of_unlike_sites_e": {"Y1": 1.04, "Y2": 1.49, "Y3": 1.37, "Y4": 1.26}, "mean_basin_volumes_Å3": {"Y": 20.5, "Zn": 36.1, "Bi": 43.4}}, "structure": {"cell": {"a": 12.114, "b": 9.205, "c": 8.085}, "sites": [["Y", "4c", 0.0004, 0.25, 0.0382], ["Y", "4c", 0.2129, 0.25, 0.3346], ["Y", "4c", 0.2989, 0.25, 0.8605], ["Y", "8d", 0.0652, 0.0482, 0.6814], ["Zn", "4c", 0.4786, 0.25, 0.0923], ["Bi", "8d", 0.1735, 0.5072, 0.0659]], "relaxed_in": "r²SCAN+rVV10", "starting_structure": "a guess, made by putting other elements into another crystal's structure, and relaxing or resizing it with learned potentials"}, "ground_state": {"method": "r²SCAN+rVV10", "program": "our DFT code", "energy_above_hull_meV_per_atom": 0, "magnetic_order": "ferromagnetic", "kind_of_order_is_decided_in_this_method": false}, "run_times": {"this_property": ["Our DFT code, r²SCAN+rVV10 single point with Bader charges (32 atoms, 96 k-points, spin-polarised): 5.3 min on 16 vCPUs (Intel Xeon)."]}}